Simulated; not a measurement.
{"reaction": "Ru(C2H5)Cp(CO) + C6H5OH → RuH(OC6H5)(C2H5)Cp(CO)", "site": "C6H5OH stands for a phenolic hydroxyl. The surface is an oxidised carbon mask, or a resist.", "fragment": "Ru(C2H5)Cp(CO) is a fragment of the precursor Ru(C2H5)Cp(CO)2, and the cost of making it is left out.", "what": "Oxidative addition. It breaks H–O, and makes Ru–H and Ru–O.", "abbreviations": {"Cp": "cyclopentadienyl, C5H5"}, "about": "In area-selective deposition, unwanted growth often starts at a few sites or flaws of the surface that should stay bare. This is one first reaction at such a site, of a precursor, a fragment of one, an inhibitor, a co-reactant or a by-product. The second reactant is a small molecule that stands for one site of a surface, and its other groups only cap the bonds that would go on into the solid. It's free in the gas, so it lacks the solid's stiffness, crowding and neighbouring sites, and a cap that bends round and binds can set a value or a trend. Each molecule is taken as a monomer, though some dimerise, as many of Al's do. The entropies and rates are those of two free molecules, so they don't give a chance of sticking to a surface. The reaction was listed by rule, so the same pair may react faster in another way, and its molecules may never have been made. A complex may be held by a cap, and needn't be the lowest. Formulas show which atoms were joined at the start, and no multiple bonds.", "method": {"program": "PySCF 2.15.1, in Gaussian basis sets with density fitting. Elements beyond Kr have scalar-relativistic core potentials, and lighter ones no relativity.", "search": "The learned potential OrbMol-v2 searched each molecule's shapes, conformers and spins. It sought the path from random guesses with the bonds half made, and by drawing the free molecules together, and followed each saddle down on both sides. Isomers of one complex are taken to interconvert freely.", "structures": "The lowest few forms of each molecule and the lowest path's saddles were relaxed in ωB97X-D3(BJ), in def2-TZVP with def2-SVP on C and H. So were that path's intermediates, and the reactants' complex and the deepest one where the potential binds them by over 34 kJ/mol, in one whole spin. That functional also gave the harmonic vibrations (by finite differences), the dipoles, the Mayer bond orders and the Hirshfeld charges, whose free atoms are spherical, spin-restricted Hartree–Fock ones.", "energies": "Single points on those structures in def2-TZVPD, with no counterpoise correction. ωB97M-V is the main method, and each molecule has the spin that is lowest in it. Open shells are unrestricted, and so is a singlet saddle, pair's complex or molecule with a partly filled d shell, where ωB97X-D3(BJ) finds that lower. Those states were tested for stability only in that functional, from which the others start. The d⁰ molecules of Cr, Ru and Os were tested too, unless a doubt says otherwise, but are taken as open shells only where all four functionals prefer that by 8 kJ/mol or more, since exact exchange favours it. Other singlet molecules are restricted and untested. r²SCAN has no exact exchange, and usually puts barriers too low. Spin–orbit coupling is left out, but for the levels of free O, OH and halogen atoms, which are from separate first-order PBE0 runs in our DFT code.", "thermal_terms": "Ideal gases at 1 bar, of rigid rotors with unscaled harmonic vibrations, each in one conformer. The entropy of modes under about 100 cm⁻¹ is damped by Grimme's formula. All the methods share these terms.", "rates": "Transition-state theory from the free reactants over each saddle, with Eckart's tunnelling. That is in series with their meeting, as hard spheres 5 Å across, and with the products' parting, by detailed balance with such a meeting (or for a single product, with its falling apart at kT/h). They're forward rates, in the limit of high pressure, with any complex in a steady state. An error of 10 kJ/mol changes one eightfold at 300 °C. The shared entropies' error can be tenfold too, and isn't in the spread."}, "known_errors": ["Against measurements on small molecules, ωB97M-V missed three of our five marks. Its reaction enthalpies are off by 7 kJ/mol on average (8%) in 27 cases with no transition metal, which passed, and by 20 (24%) in 14 with one, which missed. Its 16 rates of abstraction are off threefold on average, which passed. Its 12 other rates are off twentyfold, and their changes between like cases by 106%, which missed. The worst are its only two of transition metals: Ti(NMe2)4 with NH3 is ten million times too slow, for no known reason, and Fe(CO)4 with H2, which changes spin, 20,000 times too fast. Its 20 activation energies are off by 7 kJ/mol (42%), which missed. In that order CCSD(T), which lacks that Ti case, is off by 6%, 16%, elevenfold, eightfold and 21%. Four more cases have no calculated rate. Nearly all the rates are of silanes and germanes, and none is of Mo, W, Ru, Rh or Ir, nor of an exchange between centres, a silylation, an addition to an oxo or a transfer of O.", "In 47 random cases with a rate, most of them small, a separate search from other random starts gave one over ten times higher in 1 (2%), by 300,000 times, and over ten times lower in 2.", "DFT refines only the potential's lowest saddle for a stage, unless that fails. ", "No site's model was checked against a measurement on a surface. So a small difference between two sites may be chance."], "molecules": {"Ru(C2H5)Cp(CO)": {"spin": "singlet", "charges_e": ["Ru +0.29"], "dipole_D": 2.5, "symmetry_number": 1}, "C6H5OH": {"spin": "singlet", "reacting_bonds": ["H–O 0.96 Å, order 0.96"], "dipole_D": 1.35, "symmetry_number": 1}, "RuH(OC6H5)(C2H5)Cp(CO)": {"search": "This form is from a further search, which made its ligands change places. It's 2 kJ/mol under the first search's in ωB97M-V, from which the path was sought.", "spin": "singlet", "reacting_bonds": ["Ru–H 1.56 Å, order 0.76", "Ru–O 2.04 Å, order 0.62"], "charges_e": ["Ru +0.43"], "dipole_D": 5.2, "symmetry_number": 1}}, "the_parted_bond_in_the_product": "H–O 3.28 Å, order 0.00", "reaction_enthalpy_at_298_K_kJ_mol": {"ωB97M-V": 37.6, "PW6B95-D3(BJ)": 42.1, "PBE0-D3(BJ)": 39.3, "r²SCAN-D4": 12.2, "range": "29.9 kJ/mol, 91% of their mean size", "signs": "agree"}, "of_which_zero_point_kJ_mol": 0.6, "reaction_entropy_at_298_K_J_mol_K": -181.3, "ωB97M-V_reaction_free_energy_at_1_bar_kJ_mol": {"100 °C": 106.3, "200 °C": 125.7, "300 °C": 145.2, "400 °C": 164.6}, "paths": [{"whole_spin": "singlet", "tries": 300, "path": "The lowest found. A lower one may exist.", "stages": [{"saddle_between": "the reactants' complex and the product, by descents on the potential, whose saddle is like this one", "imaginary_mode_cm-1": "1074i", "enthalpy_over_the_free_reactants_at_298_K_kJ_mol": {"ωB97M-V": 86.1, "PW6B95-D3(BJ)": 87.3, "PBE0-D3(BJ)": 81.7, "r²SCAN-D4": 55.1, "range": "32.2 kJ/mol, 42% of their mean size", "signs": "agree"}, "of_which_zero_point_kJ_mol": -4.1, "entropy_at_298_K_J_mol_K": -186.2, "parting": ["H–O 1.46 Å, order 0.24"], "forming": ["Ru–H 1.59 Å, order 0.63", "Ru–O 2.14 Å, order 0.45"], "charge_on_the_first_reactants_atoms_e": 0.22, "structure_Å": "Ru 0.00 0.00 0.00; C 1.02 0.29 -1.84; H 1.76 1.09 -1.69; H 0.31 0.65 -2.60; C 1.72 -0.98 -2.30; H 2.47 -0.76 -3.08; H 2.25 -1.47 -1.47; H 1.02 -1.72 -2.73; C -1.26 -1.57 -1.07; H -1.09 -1.87 -2.10; C -0.69 -2.18 0.08; H 0.00 -3.02 0.08; C -1.15 -1.47 1.24; H -0.91 -1.72 2.27; C -2.00 -0.42 0.80; H -2.53 0.29 1.44; C -2.04 -0.45 -0.64; H -2.63 0.20 -1.28; C -0.06 1.85 0.03; O -0.17 2.99 0.02; O 1.98 -0.34 0.74; H 0.77 0.18 1.38; C 2.94 0.62 0.68; C 4.11 0.36 -0.04; H 4.21 -0.60 -0.56; C 5.14 1.30 -0.09; H 6.05 1.08 -0.66; C 5.02 2.52 0.58; H 5.82 3.26 0.53; C 3.85 2.79 1.30; H 3.74 3.74 1.83; C 2.82 1.85 1.36; H 1.92 2.06 1.94"}], "lowest_complexes_found": [{"what": "the reactants' complex", "enthalpy_over_the_free_reactants_at_298_K_kJ_mol": {"ωB97M-V": -33.6, "PW6B95-D3(BJ)": -31.8, "PBE0-D3(BJ)": -33.8, "r²SCAN-D4": -33.5, "range": "2.0 kJ/mol, 6% of their mean size", "signs": "agree"}, "entropy_at_298_K_J_mol_K": -171.4, "parting": ["H–O 0.98 Å, order 0.91"], "forming": ["Ru–H 2.66 Å, order 0.04", "Ru–O 3.57 Å, order 0.00"], "charge_on_the_first_reactants_atoms_e": 0.06}]}], "rates": {"°C": [100, 200, 300, 400], "log10_rate_constant_cm3_per_molecule_and_s": {"ωB97M-V": [-28.0, -25.5, -23.8, -22.6], "PW6B95-D3(BJ)": [-28.1, -25.6, -23.9, -22.7], "PBE0-D3(BJ)": [-27.3, -25.0, -23.4, -22.2], "r²SCAN-D4": [-23.6, -22.0, -21.0, -20.2], "range": [4.5, 3.6, 2.9, 2.5]}, "ωB97M-V_log10_chance_per_collision": [-18.4, -15.9, -14.3, -13.2], "ωB97M-V_limited_at_300_°C_by": "a saddle", "ωB97M-V_tunnelling_factor_at_the_highest_saddle": [2.2, 1.6, 1.4, 1.3]}, "doubts": ["Some of these results are doubtful; see the notes after them."], "notes_on_the_results": {"doubts": ["In ωB97X-D3(BJ) RuH(OC6H5)(C2H5)Cp(CO) has a singlet form at least 72 kJ/mol lower, in which a new C–H bond has formed, so it may not last.", "The product's values are for its lowest isomer, whose new ligands are 131° apart. The path may end in a higher isomer that has them side by side, and no way between the two was sought."]}, "run_times": ["search over shapes, conformers and spins, with the learned potential OrbMol-v2, 2 runs (13 to 20 atoms): 37 to 138 s each on 4 vCPUs (AMD EPYC).", "ωB97X-D3(BJ) relaxations and vibrations, and single points in four functionals, in PySCF (20 atoms): 1,433 s on 8 vCPUs (AMD EPYC).", "ωB97X-D3(BJ) relaxations and vibrations, and single points in four functionals, in PySCF (13 atoms): 454 s on 4 vCPUs (Intel Xeon).", "search over shapes, conformers and spins, with the learned potential OrbMol-v2 (33 atoms): 248 s on 16 vCPUs (AMD EPYC).", "ωB97X-D3(BJ) relaxations and vibrations, and single points in four functionals, in PySCF, 2 runs (33 atoms): 7,770 to 10,209 s each on 16 vCPUs (AMD EPYC, Intel Xeon).", "search for a reaction's path, with the learned potential OrbMol-v2, 3 runs (33 atoms): 972 to 2,246 s each on 16 vCPUs (AMD EPYC, Intel Xeon).", "ωB97X-D3(BJ) saddle search and vibrations, and single points in four functionals, in PySCF (33 atoms): 6,440 s on 16 vCPUs (AMD EPYC).", "ωB97X-D3(BJ) relaxation of a complex, its vibrations, and single points in four functionals, in PySCF (33 atoms): 6,421 s on 16 vCPUs (Intel Xeon).", "search for forms with the ligands in other places, with the learned potential OrbMol-v2 (33 atoms): 147 s on 4 vCPUs (AMD EPYC)."]}